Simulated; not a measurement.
{"material": "Fm-3m ThN(100) on Pnma P₂O₅(100)", "family": "metals on semiconductors and insulators", "design": {"substrate": "P2O5", "film": "ThN", "fit": 1}, "method": "One abrupt interface between two stoichiometric slabs in vacuum, at 0 K, with the film strained to the substrate. Indices are on the axes of each space group's standard setting. Each crystal was relaxed beforehand in r²SCAN+rVV10 in VASP. The learned potential PET-MAD ranked its faces and endings, and with D3 chose the arrangement, and but for magnetic metals and some other magnets set the film's thinning and inner displacements and each slab's far face, which DFT holds as they are. r²SCAN+rVV10 in our DFT code (PAW, 480 eV, dipole correction) relaxed up to 6 Å on each side of the interface, and the same atoms of each slab alone, for up to three pairs of endings. The values are those of the pair with the highest work of separation less the cost of its two cuts, which is the potential's less what the bare slabs gain in DFT. Band edges are those of the unstrained bulk crystals in HSE06, plus any spin–orbit shift from r²SCAN in VASP, lined up by the atoms' potentials in each slab's middle, and followed to the interface along any field there.", "check_against_measurements": {"summary": "The barriers were compared with published measurements on 249 pairs, whatever face was measured and with a pair's two barriers related by its measured gap, and were 0.45 eV off for electrons and 0.53 for holes (root mean square), with the largest misses on wide gaps. Their differences between two substrates under one metal beat predicting none, though for electrons only narrowly without the gaps of over 5 eV, but those between two metals on one substrate didn't: they were 0.44 eV off against 0.38, though 70% of those measured at 0.2 eV or more had the right sign. The works were compared with those of 62 pairs, mostly from liquid drops on ceramics or glass and then raised by 28% (the median by which the solid metals' calculated surface energies exceed their liquids' measured surface tensions), and were 0.76 J/m² too high on average, most of all on nitrides, SiC and diamond, and their differences were worse than predicting none (1.04 against 0.54 J/m²). The dipole is unchecked. Where two metals' barriers were calculated to differ by 0.65 eV or more, the measured difference was typically a third of that, so a ranking of metals is the calculation's, and may not hold in real contacts. The 25 electron barriers that were calculated at 0.6 eV or less, with 1.5 eV or more for holes, were 0.5 eV too low on average. About a fifth of the library was added after this comparison: most of its magnets, ordered alloys and semimetals, every crystal of over 24 atoms, and those with Pr, Nd or a noble gas. Eleven electron barriers with those metals, seven of them Cr's, were then 0.77 eV off, or 0.43 without Cr on BN, which was 2.2 eV too low. Three more were stopped unfinished.", "properties": {"electron barrier": {"bar": "missed, with an error in a change of substrate of 0.63 eV, against a bar of 0.40 and 1.31 for predicting no change", "least_change_taken_as_resolved": "0.65 eV"}, "hole barrier": {"bar": "missed, with an error in a change of substrate of 0.80 eV, against a bar of 0.40 and 1.71 for predicting no change", "least_change_taken_as_resolved": "0.8 eV"}}, "failed": {"a barrier's change between two metals on one substrate": "an error of 0.44 eV, against a bar of 0.40 and 0.38 for predicting no change", "work of separation": "an error in a change of 1.04 J/m², against a bar of 0.45 and 0.54 for predicting no change"}}, "known_limit": "Against measurements of liquid metals on crystals with a gap, this method's works of separation did worse than predicting no change. They are those of ideal, clean faces, and can be many times the measured ones, above all on diamond, SiC and nitrides.", "warnings": ["Only those faces of P₂O₅ that have small cells were tried, so it may have one of lower energy.", "Nothing tests how far the two crystals would react in time, or whether this interface could be grown. Other faces, endings or oxygen contents can give very different values."], "caution": "Some of these results are doubtful; see the notes after them.", "substrate": {"formula": "P2O5", "space_group": "Pnma", "lattice_lengths_A": [9.046, 4.888, 7.095], "face": "(100)", "cells_in_the_ending": 1, "outer_planes_before_relaxing": "O, P at 1.4 Å, O₃ at 1.7 Å, PO at 2.6 Å", "on_the_relaxed_bare_face": "each element's outermost atom lies at a depth of 0.0 Å for O and 1.3 Å for P", "hse06_gap_eV": 7.61, "r2scan_rvv10_gap_without_spin_orbit_coupling_eV": 6.35, "spin_orbit_coupling_included": false, "bare_ionisation_energy_eV": 10.91, "bare_electron_affinity_eV": 3.3}, "film": {"formula": "ThN", "space_group": "Fm-3m", "lattice_lengths_A": [5.16, 5.16, 5.16], "face": "(100)", "cells_in_the_ending": 1, "outer_planes_before_relaxing": "ThN, ThN at 2.6 Å", "on_the_relaxed_bare_face": "each element's outermost atom lies at a depth of 0.0 Å for N and 0.0 Å for Th", "note": "The lattice lengths are the unstrained crystal's, and the bare levels the strained film's.", "bare_work_function_eV": 2.51}, "fit": "8 cells of ThN(100) on 3 of P₂O₅(100), with [011] along [001], in 104.0 Å² and 248 atoms; the film is strained by +0.5% and −2.8% in the plane and +1.0% along its normal", "values": {"electron_barrier_eV": 2.03, "hole_barrier_eV": 5.58, "work_of_separation_J_per_m2": 1.59, "shortest_distance_across_A": 2.42, "interface_dipole_eV": -2.83}, "standard_errors": {}, "definitions": {"electron_barrier_eV": "The substrate's conduction edge less the Fermi level.", "hole_barrier_eV": "The Fermi level less the substrate's valence edge.", "work_of_separation_J_per_m2": "The energy to part the interface into two relaxed slabs, with the film still strained.", "shortest_distance_across_A": "The shortest distance between an atom of the substrate and one of the film.", "interface_dipole_eV": "How far joining raises the film's levels against the substrate's, from where a common vacuum level puts them."}, "search": ["the learned potential PET-MAD, with D3's dispersion, relaxed 32 placings, and has a work of separation of 1.20 J/m² for this one", "P₂O₅ ends, before relaxing and in one cell of its face, in O, P at 1.4 Å, O₃ at 1.7 Å, PO at 2.6 Å", "ThN ends, before relaxing and in one cell of its face, in ThN, ThN at 2.6 Å"], "other_endings": [], "bonding": "shortest distance across 2.42 Å (Th–O, the film's atom first); contacts within 1.17 times their covalent radii and 0.7 Å of both atoms' shortest: Th–O 8.7 per nm² at 2.42–3.16 Å, Th–P 4.8 per nm² at 3.02–3.12 Å", "structure": {"cell_A": [[0.0, 7.095, 0.0], [-14.663, 0.0, 0.0], [0.0, 0.0, 44.8]], "symbols": "O P O O O O P P O O O O P O O P O O O O P P O O O O P O O P O O O O P P O O O O P O O P O O O O P P O O O O P O O P O O O O P P O O O O P O O P O O O O P P O O O O P O O P O O O O P P O O O O P O O P O O O O P P O O O O P O O P O O O O P P O O O O P O O P O O O O P P O O O O P O O P O O O O P P O O O O P O O P O O O O P P O O O O P O Th N Th N Th N Th N Th N Th N Th N Th N Th N Th N Th N Th N Th N Th N Th N Th N Th N Th N Th N Th N Th N Th N Th N Th N Th N Th N Th N Th N Th N Th N Th N Th N Th N Th N Th N Th N Th N Th N Th N Th N", "substrate_atoms": 168, "positions_from_the_learned_potential_A": [[-6.12, 6.56, 6.91], [-6.11, 5.93, 8.2], [-4.88, 4.97, 8.49], [-7.32, 4.96, 8.5], [-6.11, 2.23, 8.61], [-6.11, 6.87, 9.49], [-8.55, 4.91, 9.49], [-6.11, 1.34, 9.75], [-8.56, 3.37, 9.85], [-8.56, 5.88, 10.57], [-9.77, 1.43, 10.74], [-7.34, 1.43, 10.74], [-8.55, 2.37, 11.06], [-6.11, 4.16, 11.41], [-8.55, 2.89, 12.41], [-6.11, 4.65, 12.77], [-4.89, 5.58, 13.12], [-7.32, 5.58, 13.12], [-6.11, 1.13, 13.21], [-6.11, 3.62, 13.95], [-8.55, 5.63, 14.1], [-6.11, 2.08, 14.29], [-8.55, 0.07, 14.44], [-8.55, 4.67, 15.18], [-9.77, 2.03, 15.27], [-7.34, 2.03, 15.27], [-8.55, 1.11, 15.61], [-6.11, 6.48, 15.94], [-8.55, 0.62, 16.98], [-6.11, 5.99, 17.3], [-4.89, 5.06, 17.65], [-7.32, 5.06, 17.65], [-6.11, 2.42, 17.73], [-6.11, 7.03, 18.48], [-8.55, 5.02, 18.63], [-6.11, 1.47, 18.81], [-8.55, 3.48, 18.96], [-8.55, 5.97, 19.71], [-9.77, 1.51, 19.79], [-7.34, 1.51, 19.79], [-8.55, 2.44, 20.11], [-6.1, 4.23, 20.34], [-8.51, 2.92, 21.51], [-6.08, 4.79, 21.66], [-4.9, 5.77, 22.02], [-7.33, 5.65, 22.08], [-6.09, 1.22, 22.28], [-5.97, 3.8, 22.9], [-8.45, 5.74, 23.16], [-6.09, 2.3, 23.24], [-8.53, 0.25, 23.28], [-8.27, 5.06, 24.44], [-9.79, 1.83, 24.74], [-7.43, 2.37, 24.13], [-8.35, 1.16, 24.52], [-7.77, 0.52, 25.71], [-1.24, 6.56, 6.91], [-1.22, 5.93, 8.2], [-14.66, 4.97, 8.49], [-2.44, 4.96, 8.5], [-1.22, 2.23, 8.61], [-1.22, 6.87, 9.49], [-3.66, 4.91, 9.49], [-1.22, 1.34, 9.75], [-3.67, 3.37, 9.85], [-3.67, 5.88, 10.57], [-4.88, 1.43, 10.74], [-2.45, 1.43, 10.74], [-3.67, 2.37, 11.06], [-1.22, 4.16, 11.41], [-3.67, 2.89, 12.41], [-1.22, 4.65, 12.77], [-0.01, 5.58, 13.12], [-2.44, 5.58, 13.12], [-1.22, 1.13, 13.21], [-1.22, 3.62, 13.95], [-3.67, 5.63, 14.1], [-1.22, 2.08, 14.29], [-3.67, 0.07, 14.44], [-3.67, 4.67, 15.18], [-4.88, 2.03, 15.27], [-2.45, 2.03, 15.27], [-3.67, 1.11, 15.61], [-1.22, 6.48, 15.94], [-3.67, 0.62, 16.98], [-1.22, 5.99, 17.3], [-0.01, 5.06, 17.65], [-2.44, 5.06, 17.65], [-1.22, 2.42, 17.73], [-1.22, 7.03, 18.48], [-3.67, 5.02, 18.63], [-1.22, 1.47, 18.81], [-3.67, 3.48, 18.96], [-3.67, 5.97, 19.71], [-4.88, 1.51, 19.79], [-2.45, 1.51, 19.79], [-3.67, 2.44, 20.1], [-1.23, 4.23, 20.34], [-3.67, 2.95, 21.49], [-1.25, 4.79, 21.67], [-14.64, 5.63, 22.08], [-2.41, 5.78, 22.03], [-1.24, 1.22, 22.28], [-1.38, 3.8, 22.9], [-3.66, 5.87, 22.96], [-1.24, 2.3, 23.23], [-3.67, 0.37, 23.16], [-3.66, 5.12, 24.22], [-4.93, 2.19, 24.36], [-2.39, 2.18, 24.36], [-3.66, 1.25, 24.43], [-3.67, 0.52, 25.71], [-11.01, 6.56, 6.91], [-11.0, 5.93, 8.2], [-9.77, 4.97, 8.49], [-12.21, 4.96, 8.5], [-11.0, 2.23, 8.61], [-11.0, 6.87, 9.49], [-13.44, 4.91, 9.49], [-11.0, 1.34, 9.75], [-13.45, 3.37, 9.85], [-13.44, 5.88, 10.57], [-14.65, 1.43, 10.74], [-12.23, 1.43, 10.74], [-13.44, 2.37, 11.06], [-11.0, 4.16, 11.41], [-13.44, 2.89, 12.41], [-11.0, 4.65, 12.77], [-9.78, 5.58, 13.12], [-12.21, 5.58, 13.12], [-11.0, 1.13, 13.21], [-11.0, 3.62, 13.95], [-13.44, 5.63, 14.1], [-11.0, 2.08, 14.29], [-13.44, 0.07, 14.44], [-13.44, 4.67, 15.18], [-14.66, 2.03, 15.27], [-12.23, 2.03, 15.27], [-13.44, 1.11, 15.61], [-11.0, 6.48, 15.94], [-13.44, 0.62, 16.98], [-11.0, 5.99, 17.3], [-9.78, 5.06, 17.65], [-12.21, 5.06, 17.65], [-11.0, 2.42, 17.73], [-11.0, 7.03, 18.48], [-13.44, 5.02, 18.63], [-11.0, 1.47, 18.81], [-13.44, 3.48, 18.96], [-13.44, 5.97, 19.71], [-14.66, 1.51, 19.79], [-12.23, 1.51, 19.79], [-13.44, 2.44, 20.11], [-11.0, 3.96, 20.75], [-13.48, 2.92, 21.51], [-10.99, 4.53, 22.07], [-9.78, 5.5, 22.38], [-12.19, 5.5, 22.41], [-11.0, 1.12, 22.54], [-10.99, 3.57, 23.39], [-13.54, 5.74, 23.17], [-10.99, 2.03, 23.65], [-13.47, 0.25, 23.29], [-13.73, 5.08, 24.46], [-14.56, 2.38, 24.12], [-12.2, 1.83, 24.74], [-13.64, 1.17, 24.51], [-14.23, 0.53, 25.7], [-11.01, 5.65, 37.89], [-9.17, 0.33, 37.81], [-9.18, 0.32, 35.35], [-11.01, 5.65, 35.49], [-11.01, 5.65, 32.82], [-9.18, 0.33, 32.82], [-9.16, 0.32, 30.34], [-11.01, 5.64, 30.16], [-11.01, 5.62, 27.82], [-9.31, 0.29, 27.94], [-7.34, 5.65, 37.89], [-5.51, 0.33, 37.81], [-5.51, 0.32, 35.35], [-7.34, 5.65, 35.49], [-7.35, 5.65, 32.82], [-5.51, 0.33, 32.82], [-5.51, 0.31, 30.31], [-7.34, 5.64, 30.02], [-7.39, 5.66, 27.65], [-5.56, 0.31, 27.9], [-3.68, 5.65, 37.89], [-1.84, 0.33, 37.81], [-1.85, 0.32, 35.35], [-3.68, 5.65, 35.49], [-3.68, 5.65, 32.82], [-1.85, 0.33, 32.82], [-1.85, 0.3, 30.31], [-3.68, 5.65, 29.99], [-3.68, 5.68, 27.63], [-1.78, 0.31, 27.9], [-0.01, 5.65, 37.89], [-12.84, 0.33, 37.81], [-12.84, 0.32, 35.35], [-0.01, 5.65, 35.49], [-0.02, 5.65, 32.82], [-12.85, 0.33, 32.82], [-12.87, 0.32, 30.34], [-0.02, 5.64, 30.02], [-14.64, 5.66, 27.65], [-12.7, 0.3, 27.94], [-11.01, 2.1, 37.89], [-9.17, 3.88, 37.81], [-9.18, 3.87, 35.35], [-11.01, 2.1, 35.49], [-11.01, 2.1, 32.82], [-9.18, 3.87, 32.82], [-9.16, 3.87, 30.33], [-11.01, 2.11, 30.12], [-11.01, 2.08, 27.78], [-9.12, 3.84, 27.81], [-7.34, 2.1, 37.89], [-5.51, 3.88, 37.81], [-5.51, 3.87, 35.35], [-7.34, 2.1, 35.49], [-7.35, 2.1, 32.82], [-5.51, 3.87, 32.82], [-5.51, 3.89, 30.3], [-7.33, 2.11, 30.12], [-7.31, 2.11, 27.76], [-5.52, 3.88, 27.77], [-3.68, 2.1, 37.89], [-1.84, 3.88, 37.81], [-1.85, 3.87, 35.35], [-3.68, 2.1, 35.49], [-3.68, 2.1, 32.82], [-1.85, 3.87, 32.82], [-1.86, 3.89, 30.3], [-3.68, 2.11, 30.13], [-3.68, 2.11, 27.77], [-1.82, 3.88, 27.77], [-0.01, 2.1, 37.89], [-12.84, 3.88, 37.81], [-12.84, 3.87, 35.35], [-0.01, 2.1, 35.49], [-0.02, 2.1, 32.82], [-12.85, 3.87, 32.82], [-12.87, 3.87, 30.33], [-0.03, 2.11, 30.12], [-0.05, 2.1, 27.76], [-12.9, 3.84, 27.81]], "relaxed_positions_A": [[-6.12, 6.56, 6.91], [-6.11, 5.93, 8.2], [-4.88, 4.97, 8.49], [-7.32, 4.96, 8.5], [-6.11, 2.23, 8.61], [-6.11, 6.87, 9.49], [-8.55, 4.91, 9.49], [-6.11, 1.34, 9.75], [-8.56, 3.37, 9.85], [-8.56, 5.88, 10.57], [-9.77, 1.43, 10.74], [-7.34, 1.43, 10.74], [-8.55, 2.37, 11.06], [-6.11, 4.16, 11.41], [-8.55, 2.89, 12.41], [-6.11, 4.65, 12.77], [-4.89, 5.58, 13.12], [-7.32, 5.58, 13.12], [-6.11, 1.13, 13.21], [-6.11, 3.62, 13.95], [-8.55, 5.63, 14.1], [-6.11, 2.08, 14.29], [-8.55, 0.07, 14.44], [-8.55, 4.67, 15.18], [-9.77, 2.03, 15.27], [-7.34, 2.03, 15.27], [-8.55, 1.11, 15.61], [-6.11, 6.48, 15.94], [-8.55, 0.62, 16.98], [-6.11, 5.99, 17.3], [-4.89, 5.06, 17.65], [-7.32, 5.06, 17.65], [-6.11, 2.42, 17.73], [-6.11, 7.03, 18.48], [-8.55, 5.02, 18.63], [-6.11, 1.47, 18.81], [-8.55, 3.48, 18.96], [-8.55, 5.97, 19.71], [-9.77, 1.51, 19.79], [-7.34, 1.51, 19.79], [-8.55, 2.45, 20.15], [-6.13, 4.19, 20.39], [-8.5, 2.93, 21.52], [-6.16, 4.68, 21.76], [-4.89, 5.55, 22.09], [-7.37, 5.58, 22.14], [-6.11, 1.2, 22.14], [-6.17, 3.68, 22.96], [-8.52, 5.63, 23.25], [-6.15, 2.14, 23.23], [-8.5, 0.05, 23.62], [-8.39, 4.74, 24.42], [-9.8, 2.19, 25.22], [-7.22, 2.01, 24.35], [-7.51, 0.44, 24.9], [-6.25, -0.38, 24.72], [-1.24, 6.56, 6.91], [-1.22, 5.93, 8.2], [-14.66, 4.97, 8.49], [-2.44, 4.96, 8.5], [-1.22, 2.23, 8.61], [-1.22, 6.87, 9.49], [-3.66, 4.91, 9.49], [-1.22, 1.34, 9.75], [-3.67, 3.37, 9.85], [-3.67, 5.88, 10.57], [-4.88, 1.43, 10.74], [-2.45, 1.43, 10.74], [-3.67, 2.37, 11.06], [-1.22, 4.16, 11.41], [-3.67, 2.89, 12.41], [-1.22, 4.65, 12.77], [-0.01, 5.58, 13.12], [-2.44, 5.58, 13.12], [-1.22, 1.13, 13.21], [-1.22, 3.62, 13.95], [-3.67, 5.63, 14.1], [-1.22, 2.08, 14.29], [-3.67, 0.07, 14.44], [-3.67, 4.67, 15.18], [-4.88, 2.03, 15.27], [-2.45, 2.03, 15.27], [-3.67, 1.11, 15.61], [-1.22, 6.48, 15.94], [-3.67, 0.62, 16.98], [-1.22, 5.99, 17.3], [-0.01, 5.06, 17.65], [-2.44, 5.06, 17.65], [-1.22, 2.42, 17.73], [-1.22, 7.03, 18.48], [-3.67, 5.02, 18.63], [-1.22, 1.47, 18.81], [-3.67, 3.48, 18.96], [-3.67, 5.97, 19.71], [-4.88, 1.51, 19.79], [-2.45, 1.51, 19.79], [-3.67, 2.44, 20.13], [-1.2, 4.2, 20.39], [-3.67, 2.94, 21.5], [-1.16, 4.68, 21.75], [-14.62, 5.58, 22.15], [-2.43, 5.56, 22.09], [-1.22, 1.2, 22.14], [-1.17, 3.68, 22.96], [-3.66, 5.71, 23.04], [-1.17, 2.14, 23.23], [-3.66, 0.21, 23.11], [-3.67, 5.01, 24.31], [-4.84, 2.16, 24.16], [-2.48, 2.15, 24.17], [-3.67, 1.17, 24.3], [-3.67, 0.55, 25.63], [-11.01, 6.56, 6.91], [-11.0, 5.93, 8.2], [-9.77, 4.97, 8.49], [-12.21, 4.96, 8.5], [-11.0, 2.23, 8.61], [-11.0, 6.87, 9.49], [-13.44, 4.91, 9.49], [-11.0, 1.34, 9.75], [-13.45, 3.37, 9.85], [-13.44, 5.88, 10.57], [-14.65, 1.43, 10.74], [-12.23, 1.43, 10.74], [-13.44, 2.37, 11.06], [-11.0, 4.16, 11.41], [-13.44, 2.89, 12.41], [-11.0, 4.65, 12.77], [-9.78, 5.58, 13.12], [-12.21, 5.58, 13.12], [-11.0, 1.13, 13.21], [-11.0, 3.62, 13.95], [-13.44, 5.63, 14.1], [-11.0, 2.08, 14.29], [-13.44, 0.07, 14.44], [-13.44, 4.67, 15.18], [-14.66, 2.03, 15.27], [-12.23, 2.03, 15.27], [-13.44, 1.11, 15.61], [-11.0, 6.48, 15.94], [-13.44, 0.62, 16.98], [-11.0, 5.99, 17.3], [-9.78, 5.06, 17.65], [-12.21, 5.06, 17.65], [-11.0, 2.42, 17.73], [-11.0, 7.03, 18.48], [-13.44, 5.02, 18.63], [-11.0, 1.47, 18.81], [-13.44, 3.48, 18.96], [-13.44, 5.97, 19.71], [-14.66, 1.51, 19.79], [-12.23, 1.51, 19.79], [-13.44, 2.45, 20.15], [-11.0, 3.88, 20.85], [-13.49, 2.93, 21.52], [-11.0, 4.44, 22.2], [-9.79, 5.48, 22.37], [-12.2, 5.48, 22.37], [-10.99, 1.13, 23.16], [-10.99, 3.65, 23.52], [-13.47, 5.63, 23.26], [-10.99, 2.11, 24.25], [-13.49, 0.05, 23.62], [-13.59, 4.74, 24.42], [-14.76, 2.01, 24.34], [-12.2, 2.18, 25.21], [-14.47, 0.44, 24.9], [-15.73, -0.38, 24.74], [-11.02, 5.77, 37.74], [-9.18, 0.45, 37.66], [-9.18, 0.45, 35.19], [-11.01, 5.77, 35.34], [-11.02, 5.77, 32.67], [-9.18, 0.45, 32.67], [-9.19, 0.45, 30.13], [-11.02, 5.77, 29.84], [-11.02, 5.74, 27.46], [-9.25, 0.39, 27.76], [-7.35, 5.77, 37.74], [-5.51, 0.45, 37.66], [-5.52, 0.45, 35.19], [-7.35, 5.77, 35.34], [-7.35, 5.77, 32.67], [-5.52, 0.45, 32.67], [-5.53, 0.45, 30.12], [-7.36, 5.77, 29.86], [-7.34, 5.8, 27.38], [-5.62, 0.49, 27.74], [-3.68, 5.77, 37.74], [-1.85, 0.45, 37.66], [-1.85, 0.45, 35.19], [-3.68, 5.77, 35.34], [-3.69, 5.77, 32.67], [-1.85, 0.45, 32.67], [-1.84, 0.45, 30.12], [-3.69, 5.76, 29.83], [-3.69, 5.79, 27.37], [-1.75, 0.48, 27.75], [-0.02, 5.77, 37.74], [-12.84, 0.45, 37.66], [-12.85, 0.45, 35.19], [-0.02, 5.77, 35.34], [-0.02, 5.77, 32.67], [-12.85, 0.45, 32.67], [-12.85, 0.45, 30.13], [-0.02, 5.77, 29.85], [-14.69, 5.8, 27.38], [-12.77, 0.39, 27.77], [-11.02, 2.22, 37.74], [-9.18, 4.0, 37.66], [-9.18, 4.0, 35.19], [-11.01, 2.23, 35.34], [-11.02, 2.23, 32.67], [-9.18, 4.0, 32.67], [-9.19, 3.99, 30.13], [-11.02, 2.22, 29.95], [-11.02, 2.2, 27.33], [-9.17, 4.05, 27.72], [-7.35, 2.22, 37.74], [-5.51, 4.0, 37.66], [-5.52, 4.0, 35.19], [-7.35, 2.23, 35.34], [-7.35, 2.23, 32.67], [-5.52, 4.0, 32.67], [-5.53, 4.02, 30.11], [-7.37, 2.24, 29.85], [-7.42, 2.24, 27.44], [-5.5, 4.03, 27.6], [-3.68, 2.22, 37.74], [-1.85, 4.0, 37.66], [-1.85, 4.0, 35.19], [-3.68, 2.23, 35.34], [-3.69, 2.23, 32.67], [-1.85, 4.0, 32.67], [-1.84, 4.02, 30.11], [-3.69, 2.24, 29.92], [-3.69, 2.23, 27.55], [-1.86, 4.03, 27.6], [-0.02, 2.22, 37.74], [-12.84, 4.0, 37.66], [-12.85, 4.0, 35.19], [-0.02, 2.23, 35.34], [-0.02, 2.23, 32.67], [-12.85, 4.0, 32.67], [-12.85, 3.99, 30.13], [-0.01, 2.24, 29.85], [0.04, 2.24, 27.44], [-12.87, 4.04, 27.72]], "largest_force_eV_per_A": 0.346}, "notes_on_the_results": {"warnings": ["The joined cell has rearranged, moving an atom of O in P₂O₅ by 2.8 Å, and another search could end elsewhere.", "The crystals have begun to react or mix, and the values include that. These atoms have lost at least half of their shortest bonds to their own crystal, and are bonded to the other: 2 O of P₂O₅ (from P to Th).", "Relaxation hadn't settled in the joined cell (0.35 eV/Å)."]}, "run_times": ["structure search with the learned potential PET-MAD and D3 (248 atoms): 1,069 s on 16 vCPUs (AMD EPYC).", "r²SCAN+rVV10 potentials and edges of a bulk crystal in our DFT code (28 atoms): 7 s on 16 vCPUs (AMD EPYC).", "HSE06 band edges of a bulk crystal in our DFT code (28 atoms): 6 s on 60 vCPUs (AMD EPYC).", "r²SCAN+rVV10 relaxation of a slab in our DFT code, 4 runs (80 to 248 atoms): 415 to 6,399 s each on 16 vCPUs (AMD EPYC, Intel Xeon).", "r²SCAN+rVV10 single point of a slab in our DFT code (248 atoms): 1,302 s on 60 vCPUs (Intel Xeon).", "r²SCAN+rVV10 relaxation of a slab in our DFT code (168 atoms): 266 s on 16 vCPUs (AMD EPYC).", "r²SCAN+rVV10 single point of a slab in our DFT code (168 atoms): 192 s on 16 vCPUs (Intel Xeon).", "r²SCAN+rVV10 single point of a slab in our DFT code (80 atoms): 321 s on 16 vCPUs (Intel Xeon)."]}